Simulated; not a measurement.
{"series": "Adsorption of the compounds MCp2 on bare monoclinic ZrO₂(-111)", "what_changes": "the central atom M", "about": "These values are gathered from the members' own records, and the series may have further members that aren't given here. A pair of members is compared in the methods that have both. The methods disagree on it if two put it in opposite orders, each by more than any stated margin, and it's otherwise too close to tell if one is within that margin. Signs are counted likewise. A percentage is null where the mean size is within the margin. Agreement between methods doesn't show that they're right.", "quantities": [{"quantity": "adsorption energy, in eV", "methods_and_checks": ["Plane-wave PAW DFT, with one adsorbate in a periodic slab's cell. A learned potential proposed the poses, r²SCAN+rVV10 relaxed the best, and the other functionals took its lowest structure, which they relaxed again on metals and left as it was elsewhere, so another form may be lower in them. Each value is for the lowest structure found in which the adsorbate stays whole, counted from the clean slab and the free adsorbate, and is negative for binding. A member that reacted in every start, or in effect in its lowest structure, is missing. Reactions weren't searched for and no barrier was calculated, so a member with no remark on a lower product may be only metastable too. Members can also differ in their cell, as each one's coverage shows, and unlike surfaces in their slab's thickness and in how fully they're ended."], "members": [{"member": "MgCp2", "note": "0.8 per nm²; Mg bonded to the surface's O at 1.92 Å, with 7 Mg–C bonds much stretched; its class is unchecked against measurements; its own record has a doubt", "r²SCAN+rVV10": -2.5, "rev-vdW-DF2": -2.13, "RPBE-D3": -2.02, "HSE06-D3": -2.79, "ωB97M-V": -2.62}, {"member": "CoCp2", "note": "0.8 per nm²; C partly bonded to the surface's Zr at 2.98 Å; its class is unchecked against measurements", "r²SCAN+rVV10": -1.08, "rev-vdW-DF2": -0.9, "RPBE-D3": -0.88, "HSE06-D3": -1.16, "ωB97M-V": -1.12}, {"member": "NiCp2", "note": "0.8 per nm²; C partly bonded to the surface's Zr at 2.99 Å; its class is unchecked against measurements", "r²SCAN+rVV10": -1.02, "rev-vdW-DF2": -0.83, "RPBE-D3": -0.82, "HSE06-D3": -1.1, "ωB97M-V": -1.09}, {"member": "RuCp2", "note": "0.8 per nm²; C partly bonded to the surface's Zr at 3.06 Å; its class is unchecked against measurements", "r²SCAN+rVV10": -0.92, "rev-vdW-DF2": -0.72, "RPBE-D3": -0.76, "HSE06-D3": -1.04, "ωB97M-V": -1.0}], "agreement": {"margin": 0.05, "all methods": {"on_each_member's_sign": {"agree": 4, "disagree": 0}, "on_each_pair's_order": {"agree": 5, "disagree": 0, "too_close_to_tell": 1}}, "rev-vdW-DF2 against r²SCAN+rVV10": {"on_each_member's_sign": {"agree": 4, "disagree": 0}, "on_each_pair's_order": {"agree": 6, "disagree": 0}, "mean_difference": 0.235, "mean_absolute_difference_as_percent_of_the_mean_size": 17.0, "mean_absolute_difference_in_changes_between_members_as_percent_of_their_mean_size": 12.1}, "RPBE-D3 against r²SCAN+rVV10": {"on_each_member's_sign": {"agree": 4, "disagree": 0}, "on_each_pair's_order": {"agree": 6, "disagree": 0}, "mean_difference": 0.26, "mean_absolute_difference_as_percent_of_the_mean_size": 18.8, "mean_absolute_difference_in_changes_between_members_as_percent_of_their_mean_size": 20.0}, "HSE06-D3 against r²SCAN+rVV10": {"on_each_member's_sign": {"agree": 4, "disagree": 0}, "on_each_pair's_order": {"agree": 6, "disagree": 0}, "mean_difference": -0.142, "mean_absolute_difference_as_percent_of_the_mean_size": 10.3, "mean_absolute_difference_in_changes_between_members_as_percent_of_their_mean_size": 14.0}, "ωB97M-V against r²SCAN+rVV10": {"on_each_member's_sign": {"agree": 4, "disagree": 0}, "on_each_pair's_order": {"agree": 5, "disagree": 0, "too_close_to_tell": 1}, "mean_difference": -0.0775, "mean_absolute_difference_as_percent_of_the_mean_size": 5.6, "mean_absolute_difference_in_changes_between_members_as_percent_of_their_mean_size": 5.2}}}]}